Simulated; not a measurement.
{"series": "The Σ43 (335)[1-10] symmetric tilt boundary in diamond crystals", "what_changes": "the crystal", "about": "These values are gathered from the members' own records, and the series may have further members that aren't given here. A pair of members is compared in the methods that have both. The methods disagree on it if two put it in opposite orders, each by more than any stated margin, and it's otherwise too close to tell if one is within that margin. Signs are counted likewise. A percentage is null where the mean size is within the margin. Agreement between methods doesn't show that they're right.", "quantities": [{"quantity": "the boundary's energy, in J/m²", "methods_and_checks": ["DFT at 0 K in the DFT code, on the lowest form that a search with potentials found, but for any that was set aside. r²SCAN relaxed it, and HSE06 and PBEsol are single points, scaled to their own bulk volumes. The parted faces keep the boundary's repeat, with no larger reconstruction, and may keep part of the boundary. A larger repeat or a further search may find a weaker cut. Our energies of semiconductors' boundaries have no lab check, as we found no usable measurement in Si or Ge."], "members": [{"member": "C", "r²SCAN": 2.191, "HSE06": 2.197, "PBEsol": 2.081}, {"member": "Ge", "note": "The grains are distorted even in their middles (an atom's neighbours lie up to 0.14 Å from their places), so the two boundaries interact. ", "r²SCAN": 0.34, "HSE06": 0.319, "PBEsol": 0.285}, {"member": "Si", "note": "The grains are distorted even in their middles (an atom's neighbours lie up to 0.13 Å from their places), so the two boundaries interact. ", "r²SCAN": 0.394, "HSE06": 0.375, "PBEsol": 0.322}], "agreement": {"margin": 0.02, "all methods": {"on_each_member's_sign": {"agree": 3, "disagree": 0}, "on_each_pair's_order": {"agree": 3, "disagree": 0}}, "HSE06 against r²SCAN": {"on_each_member's_sign": {"agree": 3, "disagree": 0}, "on_each_pair's_order": {"agree": 3, "disagree": 0}, "mean_difference": -0.0113, "mean_absolute_difference_as_percent_of_the_mean_size": 1.6, "mean_absolute_difference_in_changes_between_members_as_percent_of_their_mean_size": 1.5}, "PBEsol against r²SCAN": {"on_each_member's_sign": {"agree": 3, "disagree": 0}, "on_each_pair's_order": {"agree": 3, "disagree": 0}, "mean_difference": -0.079, "mean_absolute_difference_as_percent_of_the_mean_size": 8.1, "mean_absolute_difference_in_changes_between_members_as_percent_of_their_mean_size": 3.0}}}, {"quantity": "the work of separation, in J/m²", "methods_and_checks": ["DFT at 0 K in the DFT code, on the lowest form that a search with potentials found, but for any that was set aside. r²SCAN relaxed it, and HSE06 and PBEsol are single points, scaled to their own bulk volumes. The parted faces keep the boundary's repeat, with no larger reconstruction, and may keep part of the boundary. A larger repeat or a further search may find a weaker cut. Our energies of semiconductors' boundaries have no lab check, as we found no usable measurement in Si or Ge."], "members": [{"member": "C", "r²SCAN": 7.75, "HSE06": 8.6, "PBEsol": 8.52}, {"member": "Ge", "note": "The grains are distorted even in their middles (an atom's neighbours lie up to 0.14 Å from their places), so the two boundaries interact. ", "r²SCAN": 1.99, "HSE06": 1.97, "PBEsol": 1.8}, {"member": "Si", "note": "The grains are distorted even in their middles (an atom's neighbours lie up to 0.13 Å from their places), so the two boundaries interact. ", "r²SCAN": 2.88, "HSE06": 2.91, "PBEsol": 2.7}], "agreement": {"margin": 0.04, "all methods": {"on_each_member's_sign": {"agree": 3, "disagree": 0}, "on_each_pair's_order": {"agree": 3, "disagree": 0}}, "HSE06 against r²SCAN": {"on_each_member's_sign": {"agree": 3, "disagree": 0}, "on_each_pair's_order": {"agree": 3, "disagree": 0}, "mean_difference": 0.287, "mean_absolute_difference_as_percent_of_the_mean_size": 7.1, "mean_absolute_difference_in_changes_between_members_as_percent_of_their_mean_size": 15.1}, "PBEsol against r²SCAN": {"on_each_member's_sign": {"agree": 3, "disagree": 0}, "on_each_pair's_order": {"agree": 3, "disagree": 0}, "mean_difference": 0.133, "mean_absolute_difference_as_percent_of_the_mean_size": 9.0, "mean_absolute_difference_in_changes_between_members_as_percent_of_their_mean_size": 16.7}}}, {"quantity": "the excess volume, in Å³/Å²", "methods_and_checks": ["DFT at 0 K in the DFT code, on the lowest form that a search with potentials found, but for any that was set aside. r²SCAN relaxed it, and HSE06 and PBEsol are single points, scaled to their own bulk volumes. The parted faces keep the boundary's repeat, with no larger reconstruction, and may keep part of the boundary. A larger repeat or a further search may find a weaker cut. Our energies of semiconductors' boundaries have no lab check, as we found no usable measurement in Si or Ge."], "members": [{"member": "C", "r²SCAN": 0.24}, {"member": "Ge", "note": "The grains are distorted even in their middles (an atom's neighbours lie up to 0.14 Å from their places), so the two boundaries interact. ", "r²SCAN": 0.32}, {"member": "Si", "note": "The grains are distorted even in their middles (an atom's neighbours lie up to 0.13 Å from their places), so the two boundaries interact. ", "r²SCAN": 0.27}]}]}